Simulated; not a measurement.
{"film": "amorphous In–Ga–Zn oxide (In:Ga:Zn = 3:2:1)", "defect": "one F in place of an O", "series": "F atoms in place of O in amorphous In–Ga–Zn oxide (In:Ga:Zn = 3:2:1), from site to site", "method": "Plane-wave PAW DFT in our DFT code, at the one k-point (¼, ¼, ¼) and at the film's own fixed lattice. r²SCAN found the structures, with the middle of a smooth cutoff at 330 eV in the searches and then at 540 eV. HSE06, DD-PBE0 and HISS are single points at those structures, at 510 eV. DD-PBE0 has 1/ε∞ = 0.267 of exact exchange, by the film's calculated ε∞, and HISS is a double range-separated hybrid. An even number of electrons was relaxed without spin, and then tested for a lower magnetic state in r²SCAN, but not in the hybrids. \"HSE06, relaxed\" is no single point, but has each structure converged again in HSE06. At each charge DFT relaxed starting structures about the site. Where a first round of those gave a form of the wanted sort, with an even number of electrons, a learned potential proposed more. The lowest form of that sort was taken, which needn't be the lowest in the cell. Where hops were searched, it then settled, step by step, into any lower minimum that it reaches with its charge kept, either over less than 0.2 eV or, if that minimum is no hop away, by a way no higher than its lowest hop. The film wasn't annealed about it. At +1 it's the ion F⁻ at the chosen O's site, or within 2.5 Å of it. At −1, r²SCAN searched for a form that traps two further electrons on metals, of which one lies within 4.2 Å of that site or of the ion. Where there is none, or the level (+1/−1) lies over the conduction edge, it's a shallow donor as far as this search shows, and any such trap is at most metastable. Its starts had the ion at or beside its site, so that form and level are for an ion that has had no time to diffuse away. Parting into a neutral vacancy and a distant ion is often lower, and is estimated apart, where both were calculated. That adds the vacancy's formation energy to that of the added ion that is its cell's lowest in r²SCAN, with no interaction or barrier. Charge 0 wasn't searched, since all three traps of one electron that we tested gave it to the band in a larger cell. A hop moves the defect by over 1.5 Å, or changes which anions are bonded to each other. It keeps its charge all the way, and in r²SCAN has a barrier back of at least 0.15 eV. Ways on which the charge leaves for a band weren't aimed at, and don't count. A move of under 2.5 Å counts only if the ion both loses a metal and gains one. Changing places with an O was hardly searched. A hop may only cross the void that it's in, and leaving that can take several times as much, so the lowest doesn't show how mobile it is. Its hops were aimed at places between the film's atoms. Most leave its own site vacant, though an O may move in. Those by way of a second vacancy, which may be far lower, weren't searched. A hop's barrier is r²SCAN's highest saddle over the start, with no zero-point energy or correction for images. Where it has several, those within 0.1 eV of that one were tested too, and some lower ones, as where its prefactor is large. Its rate adds the waiting time over any of them that lengthens the wait by a quarter or more in some method. An untested one may still be the slowest. A rate is along that one way, and counts no time in any minimum but the start. A hop's end may fall further. A single hop may be undone, so these aren't the activation energies of diffusion. Climbing-image nudged elastic bands (NEBs) ran towards the likeliest neighbouring minima. A saddle was sought at each hump, and any that converged was relaxed down both sides, until saddles, or NEBs with no hump, joined the two ends, or a few rounds had run. The lowest hops found are given, with each sort of end in turn. Rates are from harmonic transition-state theory with quantum modes and no thermal expansion, times Skodje and Truhlar's tunnelling factor for a parabolic barrier. A prefactor is one saddle's rate divided by exp(−barrier/kT), so it includes the zero-point energy, which the barrier leaves out. Every method's rate has r²SCAN's prefactor, in which any other mode within 15 cm⁻¹ of zero counts as 15. The modes are the whole cell's, at the lower cutoff. Structures and charges are r²SCAN's. A way that was still unjoined after a few rounds of NEBs was dropped, unless those put it under every joined hop, in which case more were run. In, Ga and Zn count as bonded to O, F or N within 2.65, 2.35 and 2.5 Å, and to Cl within 0.35 more. Two anions are bonded within 2.1 Å, or 2.3 with Cl. A metal's count of O leaves out an added O₂. Its bond to O is broken or made if it passes that length by 0.15 Å on both sides.", "film's_making": "The film is modelled by 8 cubic, periodic and stoichiometric cells of 174 atoms, with no surface and no hydrogen of their own. A learned potential cooled each from a melt, at 10 K/ps from 1,900 to 700 K, at no pressure. r²SCAN relaxed the cells to zero pressure, though a cube keeps a shear stress of about 1 GPa, and aged them: it put a vacancy (neutral, and +2) or a proton at each O, or a hydride beside each metal atom, relaxed, undid that and relaxed again, and kept any form that was over 0.04 eV lower with no O–O or metal–metal bond. A wider search can still find lower ones. A sputtered or ALD film isn't made so, and its structure may differ.", "known_errors": "At 14 sites of seven such defects in two compositions, r²SCAN's search was repeated with about twice the starts and paths. Two, of F and Cl in an O's place, found lower starts and hadn't ended. Of the others' 14 lowest barriers, eight stayed within 0.05 eV, and six fell, by 3 to 23%, so a lower hop is often missed. Converged again in cells four times as large, in r²SCAN at the lower cutoff, 13 barriers moved by 0.06 eV (root mean square; 4% of their mean), and one of them by about 20%. Another, which moves 26 atoms, didn't converge there. At the same structures, 94 r²SCAN barriers, none of them O₂'s, differed in VASP by 0.05 eV (root mean square; 4% of their mean), and the oxide ion's by 9%. Against the RPA at the same structures, 131 barriers of F, Cl, N₂ and the oxide ion differed by 8% in r²SCAN, 4% in HSE06, 5% in DD-PBE0 and 14% in HISS (root mean squares, over their mean of 1.3 eV). These defects' prefactors weren't tested, and nor was the harmonic approximation.", "lab_check": "We know of no measured barrier or rate that is surely this defect's, so these values are unchecked.", "cell": {"atoms": "In36 Ga24 Zn12 O102", "side_Å": 13.03, "film's_density_g/cm³": 6.15}, "site": "cell 4, site 122 (In3Ga), an O that was chosen at random, apart from its cell's others", "charges": [{"charge": "+1", "start": {"it_is": "a fluoride ion", "its_anions": [{"atom": "F", "its_metals_(and_how_many_O_each_has)": "In at 2.18 Å (5 O), In at 2.29 Å (5 O), In at 2.30 Å (5 O)", "Bader_charge_e": -0.79}]}, "search": "18 relaxations at neighbouring places, 22 NEBs and 21 saddles, some of which may be the same", "hops": [{"hop": "F moves to another place", "its_move_Å": 3.15, "its_metals": {"kept": "In", "lost": "In2", "gained": "InGa"}, "from_its_site_at_the_start_and_the_end_Å": [0.1, 3.1], "an_O_ends_within_1_Å_of_where_it_was": false, "saddles_on_the_way": 1, "film's_change": {"furthest_move": "F by 3.15 Å", "move_over_0.5_Å": "1 F, 4 O and 1 Zn", "bonds_broken": "4 In–O, 1 Ga–O and 1 Zn–O", "bonds_made": "2 In–O, 1 Ga–O and 1 Zn–O"}, "saddle": {"its_unstable_mode_moves_most": "F", "its_anions": [{"atom": "F", "its_metals_(and_how_many_O_each_has)": "In at 2.13 Å (5 O), Ga at 2.21 Å (4 O)", "Bader_charge_e": -0.8}], "atoms_within_3.5_Å_of_the_moving_F_xyz": "F 0.00 0.00 0.00; In -0.43 -0.29 -2.06; Ga -0.15 0.54 2.14; O 0.92 1.85 1.45; O 1.21 -1.55 -1.65; O -1.80 1.23 -1.49; O -2.00 0.37 1.72; In 0.05 2.73 -0.18; O 1.05 -0.88 2.38; In 2.21 -1.57 0.47; O 2.91 0.25 -0.25; O -1.45 -2.45 -1.54; O 0.81 -3.14 0.70; In -3.03 1.59 0.19; Ga 0.28 -3.22 -1.14", "imaginary_wavenumber_cm⁻¹": 98}, "end": {"it_is": "a fluoride ion", "its_anions": [{"atom": "F", "its_metals_(and_how_many_O_each_has)": "Ga at 2.19 Å (4 O), In at 2.23 Å (5 O), In at 2.35 Å (6 O)", "Bader_charge_e": -0.8}]}, "end_over_the_start_eV": {"r²SCAN": 2.17, "HSE06": 2.16, "DD-PBE0": 2.17, "HISS": 2.25, "HSE06, relaxed": 2.14}, "barrier_eV": {"r²SCAN": 2.4, "HSE06": 2.35, "DD-PBE0": 2.35, "HISS": 2.4, "HSE06, relaxed": 2.31}, "barrier's_range_across_methods": {"eV": 0.09, "percent_of_their_mean": 4}, "zero-point_change_eV": 0.01, "rates": {"100 °C": {"prefactor_THz": 1700.0, "log10_of_the_rate_per_second": {"r²SCAN": -17.1, "HSE06": -16.4, "DD-PBE0": -16.6, "HISS": -17.2, "HSE06, relaxed": -16.0}, "range_in_decades": 1.2}, "250 °C": {"prefactor_THz": 2100.0, "log10_of_the_rate_per_second": {"r²SCAN": -7.8, "HSE06": -7.3, "DD-PBE0": -7.3, "HISS": -7.8, "HSE06, relaxed": -7.0}, "range_in_decades": 0.8}, "400 °C": {"prefactor_THz": 2300.0, "log10_of_the_rate_per_second": {"r²SCAN": -2.6, "HSE06": -2.2, "DD-PBE0": -2.3, "HISS": -2.6, "HSE06, relaxed": -2.0}, "range_in_decades": 0.6}}, "notes": ["Its prefactor is unusually large, as the modes are much softer at the saddle. The harmonic rate may be too high."]}], "barriers_of_the_other_hops_that_were_found,_in_r²SCAN_at_the_lower_cutoff_eV": [2.45, 2.49, 2.91, 3.35, 3.61]}], "note_on_the_runs": "A run of rough relaxations has up to four, with the time of all and the steps of the longest.", "run_times": ["rough r²SCAN relaxations of a search, in our DFT code, 5 runs (174 atoms): 447 to 896 s each on 4 vCPUs (AMD EPYC, AMD EPYC 9755).", "rough r²SCAN bands, with their saddles and descents, in our DFT code, 22 runs (174 atoms): 332 to 3,458 s each on 4 vCPUs (AMD EPYC, AMD EPYC 9755, Intel Xeon).", "r²SCAN saddle search and single point, in our DFT code (174 atoms): 284 s on 8 vCPUs (AMD EPYC 9755).", "single points in HSE06, DD-PBE0, HISS, with the search for lower states, in our DFT code, 2 runs (174 atoms): 1,189 to 1,234 s each on 16 vCPUs (AMD EPYC 9755).", "HSE06 saddle search and single point, in our DFT code (174 atoms): 1,318 s on 16 vCPUs (AMD EPYC 9755).", "r²SCAN relaxation and single point, in our DFT code (174 atoms): 546 s on 8 vCPUs (Intel Xeon).", "HSE06 relaxation and single point, in our DFT code (174 atoms): 801 s on 16 vCPUs (AMD EPYC 9755).", "the whole cell's rough r²SCAN force constants, by finite differences, in our DFT code, 2 runs (174 atoms): 14,918 to 15,101 s each on 4 vCPUs (AMD EPYC)."]}